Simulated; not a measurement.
{"subject": "Segregation of P to the Σ9 (221)[1-10] symmetric tilt boundary of Rh (fcc)", "series": ["Guests at the Σ9 (221)[1-10] symmetric tilt boundary of Rh (fcc), in which the guest changes", "P at the grain boundaries of Rh (fcc), in which the boundary changes", "P at the Σ9 (221)[1-10] symmetric tilt boundary of fcc metals, in which the host changes"], "method": "Plane-wave PAW r²SCAN, at a cutoff of 450 eV, with no spin–orbit coupling, zero-point energy or entropy. The periodic cell has 152 sites and one guest for every 0.87 nm² of the boundary, 9.7 Å from its images. Its size is fixed, and its second boundary, whose atoms are held, is 12.3 Å away. The learned potential PET-MAD proposed forms at the boundary from 56 starts. r²SCAN relaxed 7 of those forms, mostly the likeliest to be lowest. The perfect crystal, in a cell of 108 sites, was searched likewise. The starts had the guest both on sites and in holes, and an atom that it replaces goes to the perfect crystal. A guest beside a vacancy wasn't tried, and a large one may lie lower there. Relaxations ran to 0.015 eV/Å, looser than the program's default, on 4 k-points with a Gaussian smearing of 0.25 eV. Each energy is a single point on 28 k-points, at a smearing of 0.15 eV, with a search for lower electronic states, extrapolated to no smearing. In those the program solves a few k-points and interpolates to the rest, which isn't its default, and the search's trials take a coarser mesh. The other cells' meshes are about as dense. The other methods are such single points on r²SCAN's lowest structures, scaled to their own volume of Rh: PBEsol (360 eV, lengths × 0.9943) and RPBE (360 eV, lengths × 1.0142). Neighbours are an element's atoms up to 1.25 times as far as its nearest. A segregation energy is a form's energy less that of the guest's lowest form in the perfect crystal, so a negative one means that the boundary binds it. Whether the guest would dissolve or precipitate isn't tested.", "known_errors": "In our tests on 14 cases in metals, twice the area moved the lowest segregation energy by 0.04 eV on average (6% of the mean size, and at most 0.20 eV), and the change in the work of separation by 0.05 eV on average (5% of the mean size, and at most 0.39 eV). Harder searches on other potentials found a form over 0.05 eV lower, in the bulk or at the boundary, in none of 40 random cases, and on the faces in 1 of 40.", "lab_check": "This sort missed its lab check, of segregation energies in metals. Differences between guests' enthalpies in one metal were off by 0.43 eV, or 139% of their measured size. The median of three of our higher-energy boundaries stood for a polycrystal. Ours is the lowest site's energy at 0 K, while a measurement is made hot, and averages over many sites.", "clean_boundary": {"method": "r²SCAN", "crystal": "fcc", "sigma": 9, "disorientation_deg": 38.94, "energy_J_m2": 1.179, "excess_volume_A": 0.27, "work_of_separation_J_m2": 3.84, "roomiest_hole_radius_A": 2.08, "roomiest_hole_radius_in_the_bulk_A": 1.9, "repeat_in_coincidence_cells": 1, "found_by": "A search of 1,850 trials on interatomic potentials, ranked by the learned PET-MAD, varied the grains' slide, the boundary's number of atoms and its repeat, at the crystal's composition. r²SCAN relaxed the lowest candidates, and this is the lowest of those that ended soundly, or the simplest that ties with it."}, "in_the_perfect_crystal": [{"form": "in place of Rh", "r²SCAN": {"site_without_the_guest": {"neighbours": "12 Rh at a mean 2.69 Å", "Voronoi_volume_A3": 13.7}, "guest_to_neighbours_A": {"Rh": [2.5, 2.52, 2.52, 2.54, 2.65, 2.65, 2.69, 2.69, 2.81, 2.82, 2.83, 2.85]}, "guest_Voronoi_volume_A3": 13.4, "largest_move_of_the_host_A": 0.03, "guest_Bader_charge_e": -0.08}}, {"form": "interstitial", "r²SCAN": {"nearest_site_of_the_clean_cell_A": 1.9, "guest_to_neighbours_A": {"Rh": [2.15, 2.15, 2.15, 2.15, 2.15, 2.15]}, "guest_Voronoi_volume_A3": 9.9, "largest_move_of_the_host_A": 0.25, "guest_Bader_charge_e": 0.57, "above_the_lowest_eV": 1.03}}], "at_the_boundary": [{"form": "interstitial, 0.5 Å from the plane", "such_places_per_nm2": 9.23, "r²SCAN": {"nearest_site_of_the_clean_cell_A": 2.04, "guest_to_neighbours_A": {"Rh": [2.19, 2.24, 2.24, 2.31, 2.37, 2.37, 2.55, 2.55]}, "guest_Voronoi_volume_A3": 11.1, "largest_move_of_the_host_A": 0.16, "guest_Bader_charge_e": 0.19, "segregation_energy_eV": -1.75}}, {"form": "in place of Rh, 0.6 Å from the plane", "such_places_per_nm2": 9.23, "r²SCAN": {"site_without_the_guest": {"neighbours": "10 Rh at a mean 2.63 Å", "Voronoi_volume_A3": 14.1}, "guest_to_neighbours_A": {"Rh": [2.27, 2.36, 2.36, 2.47, 2.51, 2.55, 2.64, 2.66, 2.77, 2.81]}, "guest_Voronoi_volume_A3": 12.2, "largest_move_of_the_host_A": 0.46, "guest_Bader_charge_e": 0.01, "segregation_energy_eV": -1.19}}, {"form": "interstitial, 0.8 Å from the plane", "such_places_per_nm2": 9.23, "r²SCAN": {"nearest_site_of_the_clean_cell_A": 1.81, "guest_to_neighbours_A": {"Rh": [2.13, 2.15, 2.22, 2.23, 2.24]}, "guest_Voronoi_volume_A3": 12.0, "largest_move_of_the_host_A": 0.33, "guest_Bader_charge_e": 0.38, "segregation_energy_eV": -1.01}}, {"form": "in place of Rh, 1.1 Å from the plane (the roomiest site)", "such_places_per_nm2": 9.23, "r²SCAN": {"site_without_the_guest": {"neighbours": "10 Rh at a mean 2.66 Å", "Voronoi_volume_A3": 14.9}, "guest_to_neighbours_A": {"Rh": [2.29, 2.38, 2.38, 2.43, 2.43, 2.58, 2.72, 2.72]}, "guest_Voronoi_volume_A3": 13.1, "largest_move_of_the_host_A": 0.51, "guest_Bader_charge_e": 0.05, "segregation_energy_eV": -0.89}}, {"form": "in place of Rh, 0.9 Å from the plane", "such_places_per_nm2": 9.23, "r²SCAN": {"site_without_the_guest": {"neighbours": "12 Rh at a mean 2.74 Å", "Voronoi_volume_A3": 14.6}, "guest_off_that_site_A": 1.25, "guest_to_neighbours_A": {"Rh": [2.27, 2.29, 2.29, 2.37, 2.37, 2.61]}, "guest_Voronoi_volume_A3": 14.4, "largest_move_of_the_host_A": 0.14, "guest_Bader_charge_e": 0.15, "segregation_energy_eV": -0.63}}, {"form": "interstitial, 2.0 Å from the plane", "such_places_per_nm2": 9.23, "r²SCAN": {"nearest_site_of_the_clean_cell_A": 1.56, "guest_to_neighbours_A": {"Rh": [2.18, 2.2, 2.2, 2.23, 2.23, 2.39]}, "guest_Voronoi_volume_A3": 11.1, "largest_move_of_the_host_A": 0.65, "guest_Bader_charge_e": 0.37, "segregation_energy_eV": -0.22}}, {"form": "in place of Rh, 3.0 Å from the plane (the tightest site)", "such_places_per_nm2": 9.23, "r²SCAN": {"site_without_the_guest": {"neighbours": "12 Rh at a mean 2.68 Å", "Voronoi_volume_A3": 13.6}, "guest_to_neighbours_A": {"Rh": [2.41, 2.52, 2.54, 2.57, 2.59, 2.63, 2.7, 2.73, 2.8, 2.81, 2.83, 2.84]}, "guest_Voronoi_volume_A3": 13.2, "largest_move_of_the_host_A": 0.11, "guest_Bader_charge_e": -0.07, "segregation_energy_eV": -0.09}}], "lowest_form": {"segregation_energy_eV": {"r²SCAN": -1.75, "PBEsol": -1.65, "RPBE": -1.67}, "agreement": "The methods agree on the sign. In r²SCAN, PBEsol and RPBE the boundary binds the guest. They span 0.10 eV, or 6% of the largest."}, "cohesion": {"method": "The cell is parted at the weakest cut that was found for the clean boundary (others may be as weak) by 13 Å of vacuum, with a dipole correction, and relaxed. The change in the work of separation is the guest's energy on the faces less that in its lowest form at the boundary (Rice and Wang's measure), so a positive one strengthens it and a negative one embrittles it. This is ideal brittle parting, with no plasticity, and it matters only as far as the guest gathers there. r²SCAN relaxed 3 of the potential's forms on the faces.", "lab_check": "This sort passed its lab check, of the sign of a guest's effect on cohesion in metals. Most of those measurements are loose, and the size of the change is unchecked.", "doubts": ["Some of these results are doubtful; see the notes after them."], "with_the_guest_in_its_lowest_form_on_or_just_under_either_face": {"form": "added, 0.3 Å beyond the outermost plane of a face", "r²SCAN": {"guest_to_neighbours_A": {"Rh": [2.25, 2.41, 2.42, 2.43, 2.43]}, "largest_move_of_the_host_A": 0.15, "guest_Bader_charge_e": -0.04, "change_in_work_function_eV": 0.13, "segregation_energy_eV": -2.22}, "change_in_work_of_separation_eV_per_guest": {"r²SCAN": -0.47, "PBEsol": -0.53, "RPBE": -0.38}, "at_this_coverage": {"r²SCAN": {"J_m2": -0.09, "percent_of_the_clean_work": -2.3}}, "agreement": "The methods agree on the sign. In r²SCAN, PBEsol and RPBE it lowers the work of separation of the boundary. They span 0.15 eV, or 28% of the largest."}, "with_the_guest_left_where_that_cut_finds_it": "the same form", "notes_on_the_results": {"doubts": ["In r²SCAN, on the faces, the cell without the guest is magnetic, which may be an artefact."]}}, "structure": {"about": "The lowest form at the boundary, relaxed in r²SCAN, in Å, from the guest outwards. The boundary is normal to z.", "cell": [[5.375, 8.062, 0.0], [-5.375, 8.062, 0.0], [0.0, 0.0, 24.61]], "atoms": "P 0.00 0.00 0.00; Rh 0.01 -0.81 -2.04; Rh -1.42 -0.29 1.70; Rh 1.42 -0.29 1.70; Rh 0.00 2.06 1.05; Rh -1.36 1.48 -1.26; Rh 1.37 1.48 -1.26; Rh -1.35 -2.16 -0.08; Rh 1.36 -2.16 -0.08; Rh 0.00 -2.59 2.19; Rh -2.71 -0.76 -1.93; Rh 2.72 -0.76 -1.93; Rh -2.71 1.94 1.04; Rh 2.71 1.94 1.04; Rh 0.00 1.06 3.56; Rh 0.00 3.82 -0.68; Rh -1.35 0.59 -3.83; Rh 1.35 0.59 -3.83; Rh -1.35 -3.02 -2.59; Rh 1.35 -3.02 -2.59; Rh 0.00 2.82 -3.18; Rh 2.69 -2.59 2.17; Rh -2.69 -2.59 2.17; Rh -4.04 -0.24 1.58; Rh 4.05 -0.24 1.58; Rh 0.00 -4.31 -0.67; Rh -4.02 1.43 -1.21; Rh 4.03 1.43 -1.21; Rh -1.34 -1.21 4.15; Rh 1.34 -1.21 4.15; Rh -2.69 1.06 3.52; Rh 2.70 1.06 3.52; Rh -1.35 3.30 2.88; Rh 1.36 3.30 2.88; Rh -2.68 3.75 -0.67; Rh 2.68 3.75 -0.67; Rh 0.00 -1.68 -4.52; Rh -2.69 2.82 -3.18; Rh 2.70 2.81 -3.18; Rh -2.68 -1.65 -4.46; Rh 2.69 -1.65 -4.46; Rh -4.03 0.59 -3.79; Rh 4.04 0.59 -3.80; Rh -1.34 -4.76 2.86; Rh 1.34 -4.76 2.86; Rh -1.34 5.06 -2.56; Rh 1.35 5.06 -2.56; Rh 0.00 -3.43 4.75; Rh -4.03 -1.20 4.09; Rh 4.03 -1.20 4.09; Rh 0.00 5.48 2.16; Rh 0.00 1.94 -5.71; Rh 0.00 0.13 6.03; Rh -1.35 2.40 5.41; Rh 1.35 2.40 5.40; Rh -1.35 5.94 -0.08; Rh 1.35 5.94 -0.08; Rh 0.00 -5.26 -3.17; Rh 0.00 -6.13 1.02; Rh -2.68 -3.42 4.75; Rh 2.69 -3.42 4.75; Rh -1.34 -0.29 -6.35; Rh 1.35 -0.29 -6.35; Rh -1.34 -3.91 -5.09; Rh 1.34 -3.91 -5.09; Rh -2.69 0.13 6.02; Rh 2.69 0.13 6.02; Rh -2.69 1.93 -5.70; Rh 2.69 1.93 -5.71; Rh 0.00 4.64 4.74; Rh -1.34 4.16 -5.07; Rh 1.35 4.16 -5.07; Rh -1.34 -2.09 6.66; Rh 1.35 -2.09 6.66; Rh 0.00 -2.56 -6.99; Rh -4.03 -0.29 -6.33; Rh 4.04 -0.29 -6.33; Rh 0.00 7.32 -1.90; Rh 0.00 6.41 -4.45; Rh 0.00 -7.01 3.50; Rh -2.68 -2.54 -6.95; Rh 2.69 -2.54 -6.95; Rh -1.33 -5.66 5.41; Rh 1.34 -5.66 5.41; Rh -1.34 1.50 7.89; Rh 1.35 1.50 7.89; Rh 0.00 3.76 7.27; Rh 0.00 1.06 -8.24; Rh 0.00 -6.13 -5.70; Rh -1.34 3.28 -7.60; Rh 1.35 3.28 -7.60; Rh 0.00 -4.30 7.28; Rh 0.00 -0.74 8.55; Rh -2.68 3.76 7.28; Rh 2.69 3.76 7.28; Rh -2.69 1.06 -8.24; Rh 2.69 1.06 -8.24; Rh 0.00 5.52 -6.94; Rh -4.03 1.50 7.89; Rh 4.03 1.50 7.89; Rh -2.69 -0.74 8.55; Rh 2.69 -0.74 8.55; Rh -1.34 -1.19 -8.84; Rh 1.35 -1.19 -8.84; Rh -1.34 5.98 6.64; Rh 1.35 5.98 6.64; Rh -1.34 -4.79 -7.61; Rh 1.35 -4.79 -7.61; Rh -1.34 -2.97 9.18; Rh 1.35 -2.97 9.18; Rh -4.03 -1.19 -8.83; Rh 4.04 -1.19 -8.83; Rh 0.00 -7.93 6.00; Rh 0.00 -3.44 -9.49; Rh 0.00 2.85 9.77; Rh -2.69 -3.44 -9.48; Rh 2.69 -3.44 -9.48; Rh -1.34 0.60 10.42; Rh 1.35 0.60 10.42; Rh -2.69 2.85 9.77; Rh -1.34 2.44 -10.15; Rh 1.35 2.44 -10.15; Rh 2.69 2.85 9.77; Rh 0.00 4.62 -9.48; Rh -1.34 5.09 9.17; Rh 1.35 5.09 9.17; Rh 0.00 0.10 -10.73; Rh 0.00 -7.01 -8.24; Rh -2.68 0.10 -10.73; Rh 2.69 0.10 -10.73; Rh 0.00 -5.22 9.77; Rh -4.03 0.59 10.42; Rh 4.03 0.60 10.42; Rh 0.00 -1.59 11.09; Rh 0.00 7.32 8.54; Rh -2.68 -1.59 11.09; Rh 2.69 -1.59 11.09; Rh -1.34 -2.06 -11.29; Rh 1.35 -2.06 -11.29; Rh -1.34 -5.62 -10.15; Rh 1.35 -5.62 -10.15; Rh 0.00 1.98 12.23; Rh -1.34 -3.93 11.67; Rh 1.35 -3.93 11.67; Rh -1.34 4.14 11.67; Rh 1.35 4.14 11.67; Rh -2.68 1.97 12.23; Rh 2.69 1.97 12.23; Rh 0.00 6.47 11.09; Rh -1.34 6.01 -11.29; Rh 1.35 6.01 -11.29; Rh 0.00 -7.96 -10.73; Rh 0.00 -6.09 12.23"}, "run_times": ["relaxations with the learned potential PET-MAD, which propose the guest's sites, 3 runs (108 to 152 atoms): 115 to 350 s each on 16 vCPUs (AMD EPYC).", "r²SCAN relaxation, 15 runs (108 to 153 atoms): 100 to 925 s each on 8 vCPUs (AMD EPYC, Intel Xeon).", "r²SCAN single point, with a search for lower electronic states, in the DFT code, 5 runs (108 to 153 atoms): 33 to 69 s each on one H200.", "r²SCAN single point, with a search for lower electronic states, in the DFT code (109 atoms): 35 s on one H100.", "PBEsol stresses of the perfect crystal, for its lattice, in the DFT code (1 atoms): 6 s on 16 vCPUs (AMD EPYC).", "PBEsol single point, with a search for lower electronic states, in the DFT code, 2 runs (108 atoms): 144 to 214 s each on 8 vCPUs (AMD EPYC).", "RPBE stresses of the perfect crystal, for its lattice, in the DFT code (1 atoms): 5 s on 16 vCPUs (AMD EPYC).", "RPBE single point, with a search for lower electronic states, in the DFT code, 2 runs (108 atoms): 247 to 356 s each on 8 vCPUs (AMD EPYC).", "r²SCAN single point, with a search for lower electronic states, in the DFT code, 8 runs (152 to 153 atoms): 1,178 to 1,757 s each on 16 vCPUs (AMD EPYC).", "PBEsol single point, with a search for lower electronic states, in the DFT code, 4 runs (152 to 153 atoms): 22 to 24 s each on one H200.", "RPBE single point, with a search for lower electronic states, in the DFT code, 4 runs (152 to 153 atoms): 24 to 26 s each on one H200.", "r²SCAN relaxation, 5 runs (152 to 153 atoms): 26 to 42 s each on one H200."]}